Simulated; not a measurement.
{"subject": "Diffusion of N along the coincidence interface of Rh(111) with TiN(001)", "series": ["Solutes and the host's own atoms diffusing along the coincidence interface of Rh(111) with TiN(001), in which the moving element changes", "Diffusion of N along interfaces of Rh (fcc), in which the liner or cap changes"], "method": "Plane-wave PAW r²SCAN, at a cutoff of 510 eV, with no spin–orbit coupling, zero-point energy, tunnelling or entropy. The periodic cell has 184 sites and one defect, 9.7 Å from its images. Its size is fixed, as are the atoms at its second interface, 13.3 Å away through the Rh and 8.7 Å on the other side. The perfect crystal's cell has 108 sites, and meshes that are about as dense. A learned potential proposed the defect's forms and the hops between them, some of several atoms at once, from 4.5 Å into the Rh, where heights are negative, to 1.0 Å beyond the interface. The guest wasn't tried on the sites of the TiN or inside that, where it may lie lower. An optimiser of ours then relaxed on r²SCAN's forces the forms that might be lowest, and the forms and saddles of the lowest routes, aiming at 0.03 eV/Å, on 4 k-points and with a Gaussian smearing of 0.25 eV. Those runs had no spin. Hops in which atoms pass from site to site in a ring round the cell were left out. Each relaxed hop was traced from end to end, in steps that move no atom by more than about 1 Å, so a short one may have no points but its ends and its top. No frequencies were calculated. Each energy is a single point on 25 k-points, with a search for lower electronic states, extrapolated from a smearing of 0.15 eV. There the program solves a few k-points and interpolates to the rest, and the search's trials take a coarser mesh. The other methods are such single points on r²SCAN's deciding structures, on 25 k-points, scaled to their own volume of Rh: PBEsol (480 eV, lengths × 0.9943) and RPBE (480 eV, lengths × 1.0142). Lengths, charges and moments are r²SCAN's. A route is a chain of hops that carries N on without end, at least partly along the named direction, and its migration barrier is its highest point over that defect's lowest form. Each activation energy counts from the lowest state in its own cell, so where the interface binds the mover it can have a higher one than the crystal and still carry more. An activation energy adds the cost of forming that defect from the lowest state of N in the same cell, with the host's atoms taken from or given to the perfect crystal. N was made to travel only as an interstitial.", "known_errors": "In random cases without a gap, a second search, twice as hard and on another potential, changed the easiest direction's value by 0.03 eV on average (2% of the mean value), and by over 0.1 eV in 4 of 32, and the other direction's by 0.02 eV on average (1% of the mean value), and by over 0.1 eV in 3 of 32. In tests, mostly of metals' grain boundaries, a new search in a cell of about twice the area changed the easiest direction's value by 0.15 eV on average (8% of the mean value), and by over 0.1 eV in 7 of 12, and the other direction's by 0.13 eV on average (6% of the mean value), and by over 0.1 eV in 3 of 11. One ordered boundary or interface at 0 K isn't a real one, which is more disordered and has many routes.", "lab_check": "This sort missed its lab check, of activation energies along wires' interfaces. Differences between liners or caps were off by 0.39 eV, or 128% of their measured size. Real liners and caps are often amorphous, and ours are crystals.", "clean_interface": {"method": "r²SCAN", "surface_cells_of_wire_and_partner": [16, 11], "angle_between_their_shortest_lattice_vectors_deg": 4.3, "wire_strain_percent": 0, "partner_principal_strains_percent": [2.4, -0.8], "wire_thickness_A": 13.3, "partner_thickness_A": 8.7, "wire_atoms_in_a_full_layer": 16, "wire_atoms_added_at_the_interface": 0, "wires_outer_layers": [{"atoms": 16, "spacing_from_the_partners_first_layer_A": 2.33}], "pairs_across_the_interface": {"Rh-N": {"shortest_A": 2.12, "within_2.56_A": {"pairs_per_nm2": 5.0, "mean_A": 2.19}}, "Rh-Ti": {"shortest_A": 2.45, "within_3.62_A": {"pairs_per_nm2": 45.0, "mean_A": 2.95}}}, "work_of_separation_J_m2": 2.17, "work_of_parting_one_layer_within_the_wire_J_m2": 3.82, "found_by": "learned potentials' searches over translations and the number of the wire's atoms, with the lowest forms relaxed in r²SCAN. The orientation and termination were chosen, and the interface was kept sharp."}, "in_the_perfect_crystal": [{"defect": "N on a site", "searched": {"PET-MAD": {"starts": 5, "forms": 2}, "r²SCAN": {"forms": 2}}, "forms": [{"form": "A", "N": {"neighbours_A": {"Rh": [1.96, 1.97, 1.97, 1.97, 1.97]}, "next_atom_beyond_those_A": 3.33, "Voronoi_volume_A3": 10.8, "from_the_nearest_Rh_site_A": 1.89, "Bader_charge_e": -0.85}, "over_the_lowest_form_eV": {"r²SCAN": 0.0}}], "lowest_form_over_the_lowest_state_of_N_here_eV": {"r²SCAN": 0.94, "PBEsol": 1.16, "RPBE": 0.86}}, {"defect": "N as an interstitial", "searched": {"PET-MAD": {"starts": 23, "forms": 2, "paths": 8}, "r²SCAN": {"forms": 2, "paths": 1}}, "forms": [{"form": "A", "N": {"neighbours_A": {"Rh": [2.0, 2.0, 2.0, 2.0, 2.0, 2.0]}, "next_atom_beyond_those_A": 3.35, "Voronoi_volume_A3": 8.0, "Bader_charge_e": -0.91}, "over_the_lowest_form_eV": {"r²SCAN": 0.0}}, {"form": "B", "N": {"neighbours_A": {"Rh": [1.86, 1.86, 1.86, 1.86]}, "next_atom_beyond_those_A": 3.18, "Voronoi_volume_A3": 9.7, "Bader_charge_e": -0.79}, "over_the_lowest_form_eV": {"r²SCAN": 0.11}}], "lowest_form_over_the_lowest_state_of_N_here_eV": {"r²SCAN": 0.0, "PBEsol": 0.0, "RPBE": 0.0}, "main_hops": [{"hop": 1, "between_forms": ["A", "B"], "atoms_that_move_A": [["N", 1.64]], "N_at_the_top": {"neighbours_A": {"Rh": [1.82, 1.82, 1.82]}, "next_atom_beyond_those_A": 2.45, "Voronoi_volume_A3": 9.1, "Bader_charge_e": -0.81}, "top_over_its_two_ends_eV": {"r²SCAN": [1.24, 1.13]}, "top_over_the_lowest_form_eV": {"r²SCAN": 1.24}}], "lowest_route_in_any_direction": {"hops_in_a_repeat": 2, "repeat_A": 2.69, "highest_hop": 1, "migration_barrier_eV": {"r²SCAN": 1.24, "PBEsol": 1.4, "RPBE": 1.13}}}], "at_the_interface": [{"defect": "N on a site", "searched": {"PET-MAD": {"starts": 48, "forms": 34}, "r²SCAN": {"forms": 2}}, "forms": [{"form": "A", "N": {"height_A": -0.52, "neighbours_A": {"Rh": [1.93, 1.99], "Ti": [2.0, 2.02]}, "next_atom_beyond_those_A": 2.42, "Voronoi_volume_A3": 11.4, "from_the_nearest_Rh_site_A": 1.26, "Bader_charge_e": -1.08}, "over_the_lowest_form_eV": {"r²SCAN": 0.0}}, {"form": "B", "N": {"height_A": -0.54, "neighbours_A": {"Rh": [1.96, 1.97], "Ti": [1.99, 2.05]}, "next_atom_beyond_those_A": 2.49, "Voronoi_volume_A3": 11.3, "from_the_nearest_Rh_site_A": 1.17, "Bader_charge_e": -1.08}, "over_the_lowest_form_eV": {"r²SCAN": 0.07}}], "lowest_form_over_the_lowest_state_of_N_here_eV": {"r²SCAN": 0.76, "PBEsol": 0.92, "RPBE": 0.83}}, {"defect": "N as an interstitial", "searched": {"PET-MAD": {"starts": 224, "forms": 122, "paths": 786}, "r²SCAN": {"forms": 9, "paths": 8, "further_tops_looked_at": 1}}, "forms": [{"form": "A", "N": {"height_A": -0.42, "neighbours_A": {"Rh": [1.88, 1.9, 1.94], "Ti": [1.94]}, "next_atom_beyond_those_A": 2.41, "Voronoi_volume_A3": 8.7, "Bader_charge_e": -1.01}, "over_the_lowest_form_eV": {"r²SCAN": 0.0}}, {"form": "B", "N": {"height_A": -2.52, "neighbours_A": {"Rh": [1.87, 1.88, 1.89, 1.89]}, "next_atom_beyond_those_A": 3.03, "Voronoi_volume_A3": 9.9, "Bader_charge_e": -0.81}, "over_the_lowest_form_eV": {"r²SCAN": 0.05}}, {"form": "C", "N": {"height_A": -2.53, "neighbours_A": {"Rh": [1.87, 1.88, 1.88, 1.89]}, "next_atom_beyond_those_A": 3.01, "Voronoi_volume_A3": 9.9, "Bader_charge_e": -0.82}, "over_the_lowest_form_eV": {"r²SCAN": 0.09}}, {"form": "D", "N": {"height_A": -2.54, "neighbours_A": {"Rh": [1.87, 1.87, 1.89, 1.9]}, "next_atom_beyond_those_A": 3.03, "Voronoi_volume_A3": 9.9, "Bader_charge_e": -0.81}, "over_the_lowest_form_eV": {"r²SCAN": 0.19}}, {"form": "E", "N": {"height_A": -2.17, "neighbours_A": {"Rh": [1.95, 2.01, 2.05, 2.05, 2.05, 2.16]}, "next_atom_beyond_those_A": 3.27, "Voronoi_volume_A3": 8.6, "Bader_charge_e": -0.92}, "over_the_lowest_form_eV": {"r²SCAN": 0.62}}, {"form": "F", "N": {"height_A": -2.27, "neighbours_A": {"Rh": [1.95, 1.97, 1.99, 2.04, 2.05, 2.16]}, "next_atom_beyond_those_A": 3.23, "Voronoi_volume_A3": 8.4, "Bader_charge_e": -0.91}, "over_the_lowest_form_eV": {"r²SCAN": 0.75}}], "lowest_form_over_the_lowest_state_of_N_here_eV": {"r²SCAN": 0.0, "PBEsol": 0.0, "RPBE": 0.0}, "main_hops": [{"hop": 1, "between_forms": ["E", "D"], "atoms_that_move_A": [["N", 1.57]], "N_at_the_top": {"height_A": -2.3, "neighbours_A": {"Rh": [1.84, 1.84, 1.87]}, "next_atom_beyond_those_A": 2.55, "Voronoi_volume_A3": 9.7, "Bader_charge_e": -0.83}, "top_over_its_two_ends_eV": {"r²SCAN": [0.5, 0.93]}, "top_over_the_lowest_form_eV": {"r²SCAN": 1.12}}, {"hop": 2, "between_forms": ["F", "D"], "atoms_that_move_A": [["N", 1.5]], "N_at_the_top": {"height_A": -2.3, "neighbours_A": {"Rh": [1.85, 1.86, 1.87]}, "next_atom_beyond_those_A": 2.22, "Voronoi_volume_A3": 9.4, "Bader_charge_e": -0.84}, "top_over_its_two_ends_eV": {"r²SCAN": [0.37, 0.94]}, "top_over_the_lowest_form_eV": {"r²SCAN": 1.12}}, {"hop": 3, "between_forms": ["B", "E"], "atoms_that_move_A": [["N", 1.69]], "N_at_the_top": {"height_A": -2.42, "neighbours_A": {"Rh": [1.84, 1.84, 1.86]}, "next_atom_beyond_those_A": 2.38, "Voronoi_volume_A3": 9.8, "Bader_charge_e": -0.83}, "top_over_its_two_ends_eV": {"r²SCAN": [1.13, 0.57]}, "top_over_the_lowest_form_eV": {"r²SCAN": 1.19}}, {"hop": 4, "between_forms": ["F", "C"], "atoms_that_move_A": [["N", 1.67]], "N_at_the_top": {"height_A": -2.31, "neighbours_A": {"Rh": [1.85, 1.85, 1.87, 2.16]}, "next_atom_beyond_those_A": 2.52, "Voronoi_volume_A3": 9.4, "Bader_charge_e": -0.84}, "top_over_its_two_ends_eV": {"r²SCAN": [0.46, 1.12]}, "top_over_the_lowest_form_eV": {"r²SCAN": 1.21}}], "lowest_route_along_[-101]": {"hops_in_a_repeat": 8, "repeat_A": {"[-101]": 2.69, "[1-21]": 9.31}, "highest_hop": 4, "migration_barrier_eV": {"r²SCAN": 1.21, "PBEsol": 1.25, "RPBE": 1.1}}, "lowest_route_along_[1-21]": {"hops_in_a_repeat": 8, "repeat_A": {"[-101]": 2.69, "[1-21]": 9.31}, "highest_hop": 4, "migration_barrier_eV": {"r²SCAN": 1.21, "PBEsol": 1.25, "RPBE": 1.1}}}], "result": {"in the perfect crystal": {"carried_in_r²SCAN_by": "N as an interstitial", "activation_energy_eV": {"r²SCAN": 1.24, "PBEsol": 1.4, "RPBE": 1.13}}, "along [-101]": {"carried_in_r²SCAN_by": "N as an interstitial", "activation_energy_eV": {"r²SCAN": 1.21, "PBEsol": 1.25, "RPBE": 1.1}}, "along [1-21]": {"carried_in_r²SCAN_by": "N as an interstitial", "activation_energy_eV": {"r²SCAN": 1.21, "PBEsol": 1.25, "RPBE": 1.1}}, "segregation_energy_eV_negative_if_bound": {"r²SCAN": -1.17, "PBEsol": -1.11, "RPBE": -1.16}, "easiest_top_over_the_lowest_state_in_the_perfect_crystal_eV": {"r²SCAN": 0.03, "PBEsol": 0.13, "RPBE": -0.05}, "easiest_direction_less_the_perfect_crystal_eV": {"r²SCAN": -0.03, "PBEsol": -0.15, "RPBE": -0.03}, "agreement": "In PBEsol the activation energy is lower along the interface. In r²SCAN and RPBE the difference is within 0.05 eV of zero. They span 0.12 eV, or 80% of the largest.", "with_the_segregation_energy_counted": {"about": "That difference plus the segregation energy is the change in the activation energy of the flux of N, while it's dilute and in equilibrium with the perfect crystal. A strongly bound one soon fills its sites, and then gains less.", "easiest_direction_less_the_perfect_crystal_eV": {"r²SCAN": -1.21, "PBEsol": -1.26, "RPBE": -1.18}, "agreement": "The methods agree on the sign. In r²SCAN, PBEsol and RPBE that flux has a lower activation energy along the interface. They span 0.08 eV, or 6% of the largest."}, "log10_rates": {"about": "The common logarithm of (kT/h) exp(−E/kT), per second, with that activation energy as E. The prefactor is assumed, and entropies and correlation are left out, so it may be off by a few powers of ten.", "at_100_C": {"easiest direction": {"r²SCAN": -3.5, "PBEsol": -4.0, "RPBE": -2.0, "spread": 2.0}, "perfect crystal": {"r²SCAN": -3.9, "PBEsol": -6.0, "RPBE": -2.4, "spread": 3.6}}, "at_400_C": {"easiest direction": {"r²SCAN": 4.1, "PBEsol": 3.8, "RPBE": 4.9, "spread": 1.1}, "perfect crystal": {"r²SCAN": 3.9, "PBEsol": 2.7, "RPBE": 4.7, "spread": 2.0}}}}, "structures": {"of": "N as an interstitial, at the interface, relaxed in r²SCAN", "cell_A": [[-2.6874, 9.3093, 0.0], [-10.7495, 0.0, 0.0], [0.4083, 1.3822, 21.9983]], "interface_at_z_A": 11.0, "symbols": "Rh Rh Rh Rh Rh Rh Rh Rh Rh Rh Rh Rh Rh Rh Rh Rh Ti N Ti N Ti N Ti N Ti N Ti N Ti N Ti N Ti N Ti N Ti N Rh Rh Rh Rh Rh Rh Rh Rh Rh Rh Rh Rh Rh Rh Rh Rh Rh Rh Rh Rh Rh Rh Rh Rh Rh Rh Rh Rh Rh Rh Rh Rh Rh Rh Rh Rh Rh Rh Rh Rh Rh Rh Rh Rh Rh Rh Rh Rh Rh Rh Rh Rh Rh Rh Rh Rh Rh Rh Rh Rh Rh Rh Rh Rh Rh Rh Rh Rh Rh Rh Rh Rh Rh Rh Rh Rh Rh Rh Rh Rh Ti N Ti N Ti N Ti N Ti N Ti N Ti N Ti N Ti N Ti N Ti N Ti N Ti N Ti N Ti N Ti N Ti N Ti N Ti N Ti N Ti N Ti N Ti N Ti N Ti N Ti N Ti N Ti N Ti N Ti N Ti N Ti N Ti N N", "lowest_form_A": [[5.76, -7.29, 20.66], [4.38, -4.93, 20.77], [3.11, -2.59, 20.96], [1.81, -0.27, 21.0], [8.55, -7.26, 20.82], [7.18, -5.03, 20.66], [5.83, -2.7, 20.61], [4.49, -0.32, 20.63], [11.23, -7.2, 20.64], [9.87, -4.83, 20.61], [8.54, -2.48, 20.64], [7.21, -0.22, 20.82], [3.15, -7.24, 21.02], [12.56, -4.92, 21.0], [11.26, -2.58, 20.88], [9.95, -0.22, 20.7], [7.89, -3.77, 18.52], [9.98, -4.24, 18.52], [10.33, -2.04, 18.58], [1.68, -2.5, 18.47], [9.61, -6.38, 18.53], [11.68, -6.76, 18.55], [12.03, -4.56, 18.64], [3.41, -5.01, 18.53], [3.79, -2.94, 18.59], [5.83, -3.29, 18.49], [8.59, 0.44, 18.55], [10.68, 0.02, 18.56], [3.0, -7.14, 18.62], [5.12, -7.55, 18.54], [5.5, -5.48, 18.55], [7.53, -5.84, 18.49], [2.09, -0.39, 18.62], [4.13, -0.77, 18.51], [7.22, -7.97, 18.54], [6.56, 0.89, 18.38], [6.18, -1.16, 18.54], [8.28, -1.7, 18.51], [4.04, -0.14, 0.95], [5.39, -7.1, 0.94], [4.08, -4.76, 1.03], [2.74, -2.42, 1.11], [6.75, -0.1, 0.98], [8.1, -7.09, 0.95], [6.75, -4.79, 0.88], [5.39, -2.46, 0.93], [9.43, -0.12, 1.05], [10.76, -7.09, 1.01], [9.42, -4.74, 0.95], [8.1, -2.42, 0.96], [1.4, -0.1, 1.13], [2.74, -7.09, 1.14], [12.14, -4.77, 1.14], [10.78, -2.45, 1.09], [5.4, -0.9, 3.16], [6.75, -7.88, 3.16], [5.42, -5.55, 3.16], [4.09, -3.22, 3.23], [8.07, -0.9, 3.17], [9.41, -7.88, 3.15], [8.08, -5.55, 3.12], [6.74, -3.24, 3.12], [10.78, -0.9, 3.23], [12.11, -7.88, 3.21], [10.75, -5.55, 3.2], [9.41, -3.23, 3.17], [2.75, -0.89, 3.26], [4.1, -7.87, 3.26], [2.75, -5.54, 3.25], [1.39, -3.22, 3.25], [6.72, -1.7, 5.34], [8.06, -8.66, 5.37], [6.73, -6.34, 5.38], [5.4, -4.0, 5.42], [9.44, -1.69, 5.34], [10.76, -8.68, 5.33], [9.4, -6.33, 5.33], [8.06, -4.01, 5.33], [1.4, -1.67, 5.42], [2.74, -8.66, 5.38], [12.13, -6.33, 5.35], [10.78, -4.01, 5.35], [4.07, -1.67, 5.48], [5.42, -8.66, 5.47], [4.09, -6.32, 5.43], [2.74, -3.98, 5.43], [8.07, -2.46, 7.47], [6.73, -0.16, 7.47], [8.06, -7.11, 7.52], [6.73, -4.8, 7.56], [10.78, -2.48, 7.51], [9.44, -0.15, 7.48], [10.77, -7.12, 7.43], [9.43, -4.78, 7.48], [2.72, -2.44, 7.69], [1.37, -0.13, 7.6], [2.73, -7.1, 7.51], [12.14, -4.79, 7.51], [5.4, -2.47, 7.66], [4.08, -0.14, 7.76], [5.44, -7.1, 7.71], [4.08, -4.77, 7.69], [9.4, -3.25, 9.69], [8.08, -0.96, 9.64], [9.34, -7.97, 9.57], [8.09, -5.55, 9.71], [12.05, -3.27, 9.74], [10.73, -0.95, 9.78], [12.2, -7.97, 9.63], [10.75, -5.52, 9.66], [3.98, -3.22, 10.09], [2.62, -0.89, 10.02], [4.02, -7.9, 9.76], [2.66, -5.59, 9.72], [6.78, -3.27, 9.76], [5.47, -0.97, 10.01], [6.75, -7.91, 10.08], [5.36, -5.58, 10.1], [1.63, -2.46, 12.09], [3.76, -2.93, 12.2], [4.12, -0.75, 12.15], [6.2, -1.19, 12.18], [3.36, -5.03, 12.1], [5.46, -5.44, 12.21], [5.83, -3.32, 12.12], [7.92, -3.76, 12.31], [8.32, -1.71, 11.96], [10.36, -2.08, 12.32], [5.04, -7.55, 12.12], [7.17, -7.97, 12.19], [7.56, -5.88, 12.08], [9.55, -6.22, 12.42], [9.98, -4.21, 11.99], [12.05, -4.6, 12.35], [9.36, -8.42, 12.17], [8.67, 0.39, 12.38], [11.71, -6.67, 12.16], [3.01, -7.12, 12.34], [10.68, 0.13, 12.09], [2.06, -0.38, 12.18], [3.75, -2.92, 14.3], [5.83, -3.33, 14.27], [6.2, -1.22, 14.29], [8.28, -1.65, 14.3], [5.45, -5.44, 14.31], [7.52, -5.86, 14.3], [7.91, -3.75, 14.3], [9.99, -4.17, 14.34], [10.35, -2.06, 14.31], [1.68, -2.48, 14.28], [7.16, -7.97, 14.29], [6.57, 0.9, 14.26], [9.62, -6.27, 14.33], [11.7, -6.72, 14.34], [12.06, -4.57, 14.33], [3.38, -5.02, 14.3], [8.67, 0.43, 14.33], [10.73, 0.05, 14.31], [3.02, -7.14, 14.35], [5.09, -7.56, 14.28], [2.04, -0.39, 14.32], [4.12, -0.79, 14.26], [5.82, -3.3, 16.4], [7.91, -3.76, 16.44], [8.28, -1.67, 16.42], [10.35, -2.08, 16.47], [7.53, -5.86, 16.4], [9.62, -6.3, 16.46], [9.99, -4.19, 16.46], [12.06, -4.61, 16.49], [1.68, -2.49, 16.44], [3.75, -2.9, 16.43], [6.56, 0.88, 16.36], [8.64, 0.46, 16.46], [11.7, -6.72, 16.45], [3.02, -7.15, 16.49], [3.39, -5.03, 16.44], [5.46, -5.44, 16.44], [10.72, 0.04, 16.44], [2.04, -0.37, 16.46], [5.09, -7.57, 16.42], [7.17, -7.98, 16.42], [4.12, -0.78, 16.38], [6.2, -1.22, 16.42], [10.74, -7.22, 10.58]], "top_of_the_easiest_route_A": [[5.76, -7.29, 20.66], [4.38, -4.93, 20.77], [3.11, -2.59, 20.96], [1.81, -0.27, 21.0], [8.55, -7.26, 20.82], [7.18, -5.03, 20.66], [5.83, -2.7, 20.61], [4.49, -0.32, 20.63], [11.23, -7.2, 20.64], [9.87, -4.83, 20.61], [8.54, -2.48, 20.64], [7.21, -0.22, 20.82], [3.15, -7.24, 21.02], [12.56, -4.92, 21.0], [11.26, -2.58, 20.88], [9.95, -0.22, 20.7], [7.89, -3.77, 18.52], [9.98, -4.24, 18.52], [10.33, -2.04, 18.58], [1.68, -2.5, 18.47], [9.61, -6.38, 18.53], [11.68, -6.76, 18.55], [12.03, -4.56, 18.64], [3.41, -5.01, 18.53], [3.79, -2.94, 18.59], [5.83, -3.29, 18.49], [8.59, 0.44, 18.55], [10.68, 0.02, 18.56], [3.0, -7.14, 18.62], [5.12, -7.55, 18.54], [5.5, -5.48, 18.55], [7.53, -5.84, 18.49], [2.09, -0.39, 18.62], [4.13, -0.77, 18.51], [7.22, -7.97, 18.54], [6.56, 0.89, 18.38], [6.18, -1.16, 18.54], [8.28, -1.7, 18.51], [4.05, -0.13, 0.94], [5.41, -7.1, 0.94], [4.09, -4.76, 1.02], [2.76, -2.42, 1.1], [6.77, -0.09, 0.97], [8.12, -7.08, 0.94], [6.77, -4.78, 0.88], [5.41, -2.46, 0.93], [9.44, -0.12, 1.05], [10.78, -7.08, 1.01], [9.44, -4.73, 0.95], [8.12, -2.41, 0.96], [1.42, -0.09, 1.13], [2.76, -7.09, 1.14], [12.16, -4.76, 1.13], [10.8, -2.44, 1.1], [5.42, -0.9, 3.15], [6.77, -7.87, 3.14], [5.44, -5.54, 3.16], [4.11, -3.22, 3.21], [8.09, -0.9, 3.17], [9.44, -7.87, 3.14], [8.11, -5.54, 3.11], [6.76, -3.23, 3.12], [10.81, -0.89, 3.24], [12.14, -7.88, 3.22], [10.8, -5.53, 3.17], [9.43, -3.22, 3.18], [2.77, -0.88, 3.25], [4.12, -7.86, 3.26], [2.78, -5.54, 3.26], [1.42, -3.21, 3.25], [6.74, -1.68, 5.34], [8.11, -8.66, 5.32], [6.76, -6.32, 5.34], [5.42, -4.0, 5.41], [9.46, -1.68, 5.35], [10.8, -8.66, 5.33], [9.48, -6.31, 5.29], [8.09, -4.0, 5.33], [1.43, -1.66, 5.43], [2.76, -8.65, 5.39], [12.16, -6.32, 5.36], [10.82, -3.99, 5.35], [4.1, -1.69, 5.45], [5.45, -8.65, 5.45], [4.11, -6.31, 5.45], [2.76, -3.98, 5.44], [8.1, -2.44, 7.49], [6.8, -0.17, 7.46], [8.14, -6.96, 7.41], [6.74, -4.75, 7.58], [10.8, -2.46, 7.52], [9.46, -0.14, 7.5], [10.82, -7.1, 7.47], [9.46, -4.74, 7.47], [2.74, -2.45, 7.7], [1.39, -0.12, 7.62], [2.74, -7.11, 7.56], [12.14, -4.79, 7.53], [5.43, -2.49, 7.68], [4.09, -0.23, 7.69], [5.42, -7.07, 7.67], [4.1, -4.77, 7.72], [9.42, -3.25, 9.68], [8.11, -0.92, 9.67], [9.41, -7.92, 9.62], [8.15, -5.53, 9.73], [12.05, -3.28, 9.76], [10.74, -0.92, 9.76], [12.12, -7.91, 9.72], [10.77, -5.58, 9.69], [3.99, -3.24, 10.1], [2.61, -0.89, 10.06], [4.01, -7.9, 9.79], [2.64, -5.6, 9.76], [6.8, -3.27, 9.78], [5.5, -1.01, 10.11], [6.86, -7.89, 10.42], [5.37, -5.57, 10.12], [1.61, -2.46, 12.1], [3.74, -2.93, 12.22], [4.07, -0.8, 12.22], [6.17, -1.21, 12.19], [3.34, -5.03, 12.1], [5.44, -5.44, 12.24], [5.82, -3.34, 12.13], [7.91, -3.79, 12.31], [8.31, -1.74, 12.01], [10.34, -2.08, 12.31], [5.02, -7.55, 12.23], [7.11, -7.97, 12.39], [7.54, -5.86, 12.15], [9.61, -6.32, 12.32], [9.99, -4.23, 11.96], [12.04, -4.6, 12.34], [9.32, -8.46, 12.12], [8.62, 0.48, 12.29], [11.69, -6.68, 11.98], [2.98, -7.12, 12.34], [10.67, 0.14, 12.07], [2.03, -0.38, 12.21], [3.73, -2.94, 14.32], [5.82, -3.33, 14.28], [6.19, -1.23, 14.31], [8.27, -1.65, 14.27], [5.44, -5.44, 14.34], [7.53, -5.86, 14.3], [7.91, -3.75, 14.31], [9.98, -4.19, 14.32], [10.33, -2.07, 14.3], [1.66, -2.49, 14.29], [7.16, -7.98, 14.32], [6.56, 0.89, 14.27], [9.64, -6.3, 14.31], [11.68, -6.72, 14.33], [12.04, -4.58, 14.31], [3.36, -5.02, 14.3], [8.65, 0.45, 14.3], [10.7, 0.05, 14.3], [2.98, -7.12, 14.36], [5.07, -7.56, 14.33], [2.0, -0.39, 14.34], [4.1, -0.81, 14.3], [5.82, -3.3, 16.4], [7.91, -3.76, 16.44], [8.27, -1.67, 16.41], [10.34, -2.08, 16.46], [7.54, -5.85, 16.41], [9.62, -6.3, 16.44], [9.99, -4.2, 16.45], [12.06, -4.62, 16.49], [1.67, -2.49, 16.44], [3.75, -2.91, 16.45], [6.58, 0.88, 16.37], [8.64, 0.46, 16.45], [11.69, -6.73, 16.45], [3.01, -7.15, 16.49], [3.38, -5.02, 16.45], [5.46, -5.44, 16.45], [10.7, 0.04, 16.44], [2.03, -0.37, 16.47], [5.08, -7.57, 16.43], [7.16, -7.98, 16.44], [4.11, -0.8, 16.4], [6.19, -1.22, 16.42], [7.47, -8.12, 8.68]]}, "run_times": ["search for forms and paths on the learned potential PET-MAD, 14 runs (108 to 185 atoms): 1 to 541 s each on 8 vCPUs (AMD EPYC, AMD EPYC 9755, Intel Xeon).", "search for forms and paths on the learned potential PET-MAD, 3 runs (108 to 185 atoms): 20 to 5,779 s each on 16 vCPUs (AMD EPYC 9755, Intel Xeon, Intel Xeon 6975P-C).", "force constants on the learned potential PET-MAD, from which DFT's optimiser starts, 8 runs (108 to 185 atoms): 39 to 434 s each on 8 vCPUs (AMD EPYC, AMD EPYC 9755, Intel Xeon).", "r²SCAN relaxations of forms, paths and saddles in the DFT code, 10 runs (108 to 185 atoms): 15 to 110 s each on one H100.", "r²SCAN single point, with a search for lower electronic states, in the DFT code, 17 runs (108 to 185 atoms): 38 to 78 s each on one H100.", "PBEsol stresses of the perfect crystal, for its lattice, in the DFT code (1 atoms): 6 s on 16 vCPUs (AMD EPYC).", "PBEsol single point, with a search for lower electronic states, in the DFT code, 7 runs (108 to 185 atoms): 25 to 39 s each on one H100.", "RPBE stresses of the perfect crystal, for its lattice, in the DFT code (1 atoms): 5 s on 16 vCPUs (AMD EPYC).", "RPBE single point, with a search for lower electronic states, in the DFT code, 7 runs (108 to 185 atoms): 31 to 38 s each on one H100.", "r²SCAN single point, with a search for lower electronic states, in the DFT code (184 atoms): 64 s on one H200.", "PBEsol single point, with a search for lower electronic states, in the DFT code, 2 runs (108 to 184 atoms): 21 to 29 s each on one H200.", "RPBE single point, with a search for lower electronic states, in the DFT code, 2 runs (108 to 184 atoms): 22 to 34 s each on one H200.", "r²SCAN relaxations of forms, paths and saddles in the DFT code, 4 runs (108 to 109 atoms): 277 to 418 s each on 8 vCPUs (AMD EPYC, Intel Xeon).", "PBEsol single point, with a search for lower electronic states, in the DFT code, 2 runs (109 atoms): 154 to 305 s each on 16 vCPUs (AMD EPYC).", "RPBE single point, with a search for lower electronic states, in the DFT code, 2 runs (109 atoms): 165 to 391 s each on 16 vCPUs (AMD EPYC, Intel Xeon)."]}